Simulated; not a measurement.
{"formula": "La4Cu3In", "space_group": "Pmm2", "property": "orbital make-up of the electronic states", "method": {"name": "r²SCAN, with Löwdin's projections of the states", "program": "our DFT code", "known_error": "In our tests on 61 crystals, our DFT code and VASP agreed within 0.05 eV on a centre and 1 point on a share nine times in ten, but another choice of orbitals often changes a share by 10 to 60% of itself, and typically moves a centre by 0.1 eV, or by 0.3 for an early metal's d and 0.7 for a metal's p."}, "notes": ["Our DFT code projects the states on free atoms' orbitals, made orthogonal by Löwdin's method, and our own script averages over energy, so counts and shares are approximate.", "A shell's centre is the mean energy of the middle 80% of its filled states, over all its element's atoms, and its marks are the means around their 10% and 90% points. Its count includes its share of the bonds, so a formally empty shell has one too.", "Energies are from the Fermi level, and states are counted down to −12 eV, or −17 for La 5d, In 5s and In 5p. A shell may have gaps between its marks, so its centre is a mean and needn't be a level. Weight in a distant band can pull a mark far out, and the centre too.", "Densities of states are of both spins, and are converged to about 5%, except beside narrow peaks and in dips. Those at the Fermi level are averaged over about 0.1 eV, so beside a steep edge they take in its tail.", "The rest of the states lies in shells that aren't named, such as most elements' outer s, or in no orbital, as between the atoms. Most metals' empty p shells aren't projected on, so their neighbours' counts and shares take in part of that weight.", "The d shell of La is wide enough to take in part of the neighbours' states, so its weight in the filled states and at the Fermi level can be too high.", "The f shell of La is empty in the free atom, so its count is mixed in from other states, and its weight in the filled states and at the Fermi level depends much on the projection.", "These states are calculated without spin–orbit coupling, which would split In 5p."], "values": {"filled_shells": {"La 5d": {"electrons_per_atom": 2.3, "centre_eV": -1.48, "lower_mark_eV": -4.0, "upper_mark_eV": -0.2}, "La 4f": {"electrons_per_atom": 0.1, "centre_eV": -1.36, "lower_mark_eV": -3.6, "upper_mark_eV": -0.1}, "Cu 3d": {"electrons_per_atom": 9.7, "centre_eV": -3.18, "lower_mark_eV": -3.7, "upper_mark_eV": -2.6}, "In 5s": {"electrons_per_atom": 1.2, "centre_eV": -5.67, "lower_mark_eV": -6.5, "upper_mark_eV": -2.5}, "In 5p": {"electrons_per_atom": 2.3, "centre_eV": -1.62, "lower_mark_eV": -3.6, "upper_mark_eV": -0.4}}, "states_at_the_fermi_level_per_eV_per_atom": 0.81, "mean_states_per_eV_per_atom_in_ranges_from_the_fermi_level": {"−1.5 to 0 eV": 0.81, "−0.3 to 0 eV": 0.85, "0 to 0.3 eV": 0.75, "0 to 1.5 eV": 1.06}, "shares_at_the_fermi_level_percent": {"La 5d": 66, "La 4f": 7, "In 5p": 6, "Cu 3d": 4, "the rest": 16}, "states_at_the_fermi_level_per_eV_per_atom_of_its_element": {"La 5d": 1.07, "La 4f": 0.11, "Cu 3d": 0.083, "In 5s": 0.016, "In 5p": 0.39}}, "structure": {"cell": {"a": 4.576, "b": 4.604, "c": 10.148}, "sites": [["La", "1a", 0, 0, 0], ["La", "1b", 0, 0.5, 0.5002], ["La", "1c", 0.5, 0, 0.3211], ["La", "1d", 0.5, 0.5, 0.7757], ["Cu", "1a", 0, 0, 0.6944], ["Cu", "1b", 0, 0.5, 0.2207], ["Cu", "1c", 0.5, 0, 0.5987], ["In", "1d", 0.5, 0.5, 0.0937]], "relaxed_in": "r²SCAN", "starting_structure": "a guess, made by putting other elements into a known structure and scaling its cell"}, "ground_state": {"method": "r²SCAN", "program": "our DFT code", "energy_above_hull_meV_per_atom": 62, "magnetic_order": "none"}, "repeats": [{"of": "the analysis of the shells", "report": ["Our own script projected VASP's r²SCAN states of our DFT code's structure on free atoms' orbitals, made orthogonal by Löwdin's method, so counts and shares are approximate.", "Filled states per atom, of the shells that this analysis covers, with their centre, and in brackets their mean energies around the 10% and the 90% mark: La 5d, 2.3 electrons at −1.49 eV (−4.08 to −0.22); La 4f, 0.1 electrons at −1.40 eV (−3.60 to −0.15); Cu 3d, 9.7 electrons at −3.19 eV (−3.67 to −2.58); In 5s, 1.2 electrons at −5.66 eV (−6.50 to −2.51); In 5p, 2.2 electrons at −1.62 eV (−3.63 to −0.41).", "Energies are from the Fermi level, and states are counted down to −12 eV, or −17 for La 5d, In 5s and In 5p. A shell may have gaps between its marks, and a little weight in a distant band can pull either one far out. The d shell of La is wide enough to take in part of its neighbours' states, so its count can be too high. The f shell of La is empty in the free atom, so what is counted in it is mixed in from other states, and depends much on the projection."]}, {"of": "the analysis of the Fermi level", "report": ["Our own script projected VASP's r²SCAN states of our DFT code's structure on free atoms' orbitals, made orthogonal by Löwdin's method, so counts and shares are approximate.", "States at the Fermi level, per eV and per atom of each element: La 5d 1.087, La 4f 0.119, Cu 3d 0.083, In 5s 0.017 and In 5p 0.393. So the states there are 66% La 5d, 7% La 4f, 4% Cu 3d, 6% In 5p and 16% in other orbitals. The d shell of La is wide enough to take in part of its neighbours' states, so its share can be too high. The f shell of La is empty in the free atom, so its share depends much on the projection.", "All the states, of both spins, per eV and atom: 0.818 at the Fermi level. Below it they average 0.845 over 0.3 eV and 0.808 over 1.5 eV, and above it 0.751 and 1.039.", "Within 1.5 eV of the Fermi level, and averaged over about 0.1 eV, that density is highest (1.30) at the upper end of that range. It is lowest (0.44) at the lower end of that range."]}], "notes_on_the_results": {"notes": ["Within 1.5 eV of the Fermi level the density of states, per eV and atom and averaged over about 0.1 eV, is highest (1.31) at the upper end of that range. Within 1.5 eV of the Fermi level it is lowest (0.43) at the lower end of that range."]}, "run_times": {"this_property": ["Our DFT code, r²SCAN single point with density of states (8 atoms, 256 k-points, 1,372-point k-mesh for the density of states): 53 s on 16 vCPUs (AMD EPYC)."]}}